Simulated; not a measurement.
{"formula": "In11Se16", "space_group": "P-4m2", "property": "orbital make-up of the electronic states", "method": {"name": "r²SCAN+rVV10, with Löwdin's projections of the states", "program": "our DFT code", "known_error": "In our tests on 61 crystals, our DFT code and VASP agreed within 0.05 eV on a centre and 1 point on a share nine times in ten, but another choice of orbitals often changes a share by 10 to 60% of itself, and typically moves a centre by 0.1 eV, or by 0.3 for an early metal's d and 0.7 for a metal's p."}, "notes": ["Our DFT code projects the states on free atoms' orbitals, made orthogonal by Löwdin's method, and our own script averages over energy, so counts and shares are approximate.", "A shell's centre is the mean energy of the middle 80% of its filled states, over all its element's atoms, and its marks are the means around their 10% and 90% points. Its count includes its share of the bonds, so a formally empty shell has one too.", "Energies are from the Fermi level, and states are counted down to −17 eV. A shell may have gaps between its marks, so its centre is a mean and needn't be a level. Weight in a distant band can pull a mark far out, and the centre too.", "Densities of states are of both spins, and are converged to about 5%, except beside narrow peaks and in dips. Those at the Fermi level are averaged over about 0.1 eV, so beside a steep edge they take in its tail.", "The rest of the states lies in shells that aren't named, such as most elements' outer s, or in no orbital, as between the atoms.", "These states are calculated without spin–orbit coupling, which would split In 5p and Se 4p."], "structure": {"cell": {"a": 8.071, "c": 11.164}, "sites": [["In", "1a", 0, 0, 0], ["In", "2g", 0, 0.5, 0.2564], ["In", "4j", 0.2739, 0, 0.3802], ["In", "4k", 0.2537, 0.5, 0.8621], ["Se", "4j", 0.2219, 0, 0.6233], ["Se", "4j", 0.2677, 0, 0.1293], ["Se", "4k", 0.245, 0.5, 0.624], ["Se", "4k", 0.2645, 0.5, 0.1146]], "relaxed_in": "r²SCAN+rVV10", "starting_structure": "a guess, made by putting other elements into another crystal's structure, and relaxing or resizing it with learned potentials"}, "values": {"filled_shells": {"In 5s": {"electrons_per_atom": 1.0, "centre_eV": -7.05, "lower_mark_eV": -12.7, "upper_mark_eV": -4.1}, "In 5p": {"electrons_per_atom": 1.6, "centre_eV": null, "lower_mark_eV": null, "upper_mark_eV": -2.9}, "Se 4p": {"electrons_per_atom": 4.5, "centre_eV": -3.67, "lower_mark_eV": -6.6, "upper_mark_eV": -2.0}}, "states_at_the_fermi_level_per_eV_per_atom": 0.14, "mean_states_per_eV_per_atom_in_ranges_from_the_fermi_level": {"−1.5 to 0 eV": 0.025, "−0.3 to 0 eV": 0.086, "0 to 0.3 eV": 0.21, "0 to 1.5 eV": 0.39}, "shares_at_the_fermi_level_percent": {"In 5s": 38, "Se 4p": 34, "In 5p": 17, "the rest": 11}, "states_at_the_fermi_level_per_eV_per_atom_of_its_element": {"In 5s": 0.13, "In 5p": 0.06, "Se 4p": 0.08}}, "ground_state": {"method": "r²SCAN+rVV10", "program": "our DFT code", "energy_above_hull_meV_per_atom": 11, "magnetic_order": "none"}, "notes_on_the_results": {"notes": ["Part of In 5p lies far down, among the s bands, which pull its lower mark down to −14.3 eV, and can pull its centre too, which comes out at −6.68 eV, so neither is given as a value.", "Within 1.5 eV of the Fermi level the density of states, per eV and atom and averaged over about 0.1 eV, is highest (0.56) at +0.95 eV. Unaveraged, it is under 0.002, as in a gap or a very light band, from about −1.60 to −1.10 eV."]}, "run_times": {"this_property": ["Our DFT code, r²SCAN+rVV10 single point with density of states (27 atoms, 100 k-points, 384-point k-mesh for the density of states): 3.4 min on 16 vCPUs (AMD EPYC)."]}}